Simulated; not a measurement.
{"material": "Fm-3m HfO₂(110) on I-42d CuAlTe₂(110)", "family": "junctions of semiconductors and insulators", "design": {"substrate": "CuAlTe2", "film": "HfO2 Fm-3m", "fit": 1}, "method": "One abrupt interface between two stoichiometric slabs in vacuum, at 0 K, with the film strained to the substrate. Indices are on the axes of each space group's standard setting. Each crystal was relaxed beforehand in r²SCAN+rVV10 in VASP. The learned potential PET-MAD ranked its faces and endings, and with D3 chose the arrangement, and but for magnetic metals and some other magnets set the film's thinning and inner displacements and each slab's far face, which DFT holds as they are. r²SCAN+rVV10 in our DFT code (PAW, 480 eV, dipole correction) relaxed up to 6 Å on each side of the interface, and the same atoms of each slab alone, for up to three pairs of endings. The values are those of the pair with the highest work of separation less the cost of its two cuts, which is the potential's less what the bare slabs gain in DFT. Band edges are those of the unstrained bulk crystals in HSE06, plus any spin–orbit shift from r²SCAN in VASP, lined up by the atoms' potentials in each slab's middle, and followed to the interface along any field there.", "check_against_measurements": {"summary": "The valence offsets were compared with published measurements on 103 pairs, whatever face was measured, and the conduction offsets on 40, many of them derived from measured gaps. They were 0.91 and 0.93 eV off (root mean square). Half of the valence offsets were within 0.38 eV, but 19 missed by over 1 eV, and the worst by 3.9 eV. Sorted afterwards, those with a face that is said to be made neutral by a partly filled plane, or with a warning of a field, did no better than predicting no change, and those with a gap of over 6 eV were about 1.2 eV off. The work and the dipole are unchecked. About a fifth of the library was added after this comparison: most of its magnets, ordered alloys and semimetals, every crystal of over 24 atoms, and those with Pr, Nd or a noble gas.", "properties": {"valence offset": {"bar": "missed, with a mean error in a change of 0.92 eV, against a bar of 0.35 and 1.76 for predicting no change", "least_change_taken_as_resolved": "0.95 eV"}, "conduction offset": {"bar": "missed, with a mean error in a change of 0.70 eV, against a bar of 0.35 and 1.42 for predicting no change", "least_change_taken_as_resolved": "0.95 eV"}}}, "known_limit": "Our DFT code often warns that a k-mesh, which is shifted off Γ, lacks the crystal's symmetry. For 107 bulk crystals with that warning, the HSE06 gaps were within 0.1 eV of VASP's. Its effect on the slabs is untested.", "warnings": ["Nothing tests how far the two crystals would react in time, or whether this interface could be grown. Other faces, endings or oxygen contents can give very different values."], "caution": "Some of these results are doubtful; see the notes after them.", "substrate": {"formula": "CuAlTe2", "space_group": "I-42d", "lattice_lengths_A": [6.017, 6.017, 11.96], "face": "(110)", "cells_in_the_ending": 1, "outer_planes_before_relaxing": "CuAlTe₂, CuAlTe₂ at 2.2 Å", "on_the_relaxed_bare_face": "each element's outermost atom lies at a depth of 0.0 Å for Te, 1.0 Å for Cu and 1.1 Å for Al", "hse06_gap_eV": 2.11, "r2scan_rvv10_gap_without_spin_orbit_coupling_eV": 1.69, "spin_orbit_coupling_included": true, "bare_ionisation_energy_eV": 5.32, "bare_electron_affinity_eV": 3.21}, "film": {"formula": "HfO2", "space_group": "Fm-3m", "lattice_lengths_A": [5.038, 5.038, 5.038], "face": "(110)", "cells_in_the_ending": 1, "outer_planes_before_relaxing": "HfO₂, HfO₂ at 1.8 Å", "on_the_relaxed_bare_face": "each element's outermost atom lies at a depth of 0.0 Å for O and 0.3 Å for Hf", "note": "The lattice lengths are the unstrained crystal's, and the bare levels the strained film's.", "hse06_gap_eV": 5.43, "r2scan_rvv10_gap_without_spin_orbit_coupling_eV": 4.29, "spin_orbit_coupling_included": true, "bare_ionisation_energy_eV": 6.34, "bare_electron_affinity_eV": 0.91}, "fit": "6 cells of HfO₂(110) on 2 of CuAlTe₂(110), with [1-1-1] along [1-10], in 101.8 Å² and 270 atoms; the film is strained by −2.5% and −3.1% in the plane and +2.7% along its normal", "values": {"valence_offset_eV": -3.33, "conduction_offset_eV": -0.01, "work_of_separation_J_per_m2": 1.2, "shortest_distance_across_A": 1.7, "interface_dipole_eV": -2.31, "alignment": "between types I and II, as the two conduction edges are nearly level"}, "standard_errors": {}, "definitions": {"valence_offset_eV": "The film's valence edge less the substrate's.", "conduction_offset_eV": "The film's conduction edge less the substrate's.", "work_of_separation_J_per_m2": "The energy to part the interface into two relaxed slabs, with the film still strained.", "shortest_distance_across_A": "The shortest distance between an atom of the substrate and one of the film.", "interface_dipole_eV": "How far joining raises the film's levels against the substrate's, from where a common vacuum level puts them."}, "search": ["the learned potential PET-MAD, with D3's dispersion, relaxed 32 placings, and has a work of separation of 1.32 J/m² for this one", "CuAlTe₂ ends, before relaxing and in one cell of its face, in CuAlTe₂, CuAlTe₂ at 2.2 Å", "HfO₂ ends, before relaxing and in one cell of its face, in HfO₂, HfO₂ at 1.8 Å"], "other_endings": [], "bonding": "shortest distance across 1.70 Å (O–Al, the film's atom first); contacts within 1.17 times their covalent radii and 0.7 Å of both atoms' shortest: O–Al 2.0 per nm² at 1.70–1.71 Å, Hf–Te 3.9 per nm² at 2.95–3.55 Å, Hf–Cu 1.0 per nm² at 3.52 Å", "structure": {"cell_A": [[4.933, 6.934, 0.0], [-9.745, 6.934, 0.0], [0.0, 0.0, 51.84]], "symbols": "Te Cu Al Te Te Cu Al Te Te Cu Al Te Te Cu Al Te Te Cu Al Te Te Cu Al Te Te Cu Al Te Te Cu Al Te Te Cu Al Te Te Cu Al Te Te Cu Al Te Te Cu Al Te Te Cu Al Te Te Cu Al Te Te Cu Al Te Te Cu Al Te Te Cu Al Te Te Cu Al Te Hf O O Hf O O Hf O O Hf O O Hf O O Hf O O Hf O O Hf O O Hf O O Hf O O Hf O O Hf O O Hf O O Hf O O Hf O O Hf O O Hf O O Hf O O Hf O O Hf O O Hf O O Hf O O Hf O O Hf O O Hf O O Hf O O Hf O O Hf O O Hf O O Hf O O Hf O O Hf O O Hf O O Hf O O Hf O O Hf O O Hf O O Hf O O Hf O O Hf O O Hf O O Hf O O Hf O O Hf O O Hf O O Hf O O Hf O O Hf O O Hf O O Hf O O Hf O O Hf O O Hf O O Hf O O Hf O O Hf O O Hf O O Hf O O Hf O O Hf O O Hf O O Hf O O Hf O O Hf O O Hf O O Hf O O", "substrate_atoms": 72, "positions_from_the_learned_potential_A": [[2.34, 6.09, 6.94], [-2.81, 7.24, 7.64], [1.87, 3.65, 7.73], [-0.09, 2.57, 6.6], [-1.19, 6.0, 9.11], [-0.84, 3.4, 8.89], [1.24, 7.01, 9.1], [-5.91, 9.62, 9.13], [0.06, 2.6, 11.19], [-7.25, 10.41, 11.17], [-2.42, 6.9, 11.23], [2.44, 6.05, 11.26], [-6.08, 9.5, 13.31], [1.26, 6.93, 13.35], [-1.2, 3.47, 13.35], [-1.17, 6.1, 13.39], [2.5, 6.1, 15.44], [-2.41, 6.93, 15.48], [-7.28, 10.4, 15.48], [-0.01, 2.57, 15.52], [-1.21, 6.04, 17.57], [-1.2, 3.47, 17.6], [1.26, 6.93, 17.6], [-6.04, 9.56, 17.64], [-0.03, 2.63, 19.72], [2.37, 3.51, 19.64], [-2.36, 6.92, 19.78], [2.44, 6.06, 19.79], [-6.18, 9.5, 21.67], [1.55, 6.92, 22.11], [-1.25, 3.48, 21.93], [-1.02, 6.1, 21.91], [2.33, 5.98, 24.38], [4.38, 6.98, 23.4], [-7.22, 10.38, 23.92], [0.01, 2.48, 23.98], [-5.0, 6.09, 6.94], [-0.4, 0.31, 7.64], [-0.53, 10.58, 7.73], [-2.5, 9.5, 6.6], [-3.59, 12.93, 9.11], [-3.25, 10.33, 8.89], [-6.09, 7.01, 9.1], [-3.5, 2.68, 9.13], [-2.35, 9.53, 11.19], [-4.85, 3.47, 11.17], [-4.82, 13.83, 11.23], [-4.9, 6.05, 11.26], [1.26, 9.5, 13.31], [-6.08, 6.93, 13.35], [-3.61, 10.4, 13.35], [-8.51, 6.1, 13.39], [-4.84, 6.1, 15.44], [-9.75, 6.93, 15.48], [0.06, 10.4, 15.48], [-2.41, 9.5, 15.52], [-3.62, 12.97, 17.57], [-3.61, 10.4, 17.6], [-6.08, 6.93, 17.6], [-3.63, 2.63, 17.64], [-2.37, 9.54, 19.67], [0.06, 10.38, 19.74], [4.91, 6.94, 19.72], [-4.86, 6.03, 19.77], [1.25, 9.46, 21.8], [-6.11, 6.96, 21.85], [-3.73, 10.36, 21.79], [-3.6, 13.0, 21.84], [-5.01, 6.05, 23.97], [-2.81, 7.08, 23.39], [-0.13, 10.41, 23.84], [-2.64, 9.53, 23.95], [-5.38, 9.46, 44.98], [-4.18, 7.72, 45.23], [-1.7, 7.73, 45.24], [-2.94, 7.73, 43.52], [-1.71, 9.46, 43.36], [-4.2, 6.0, 43.35], [-5.39, 6.0, 41.47], [-4.12, 7.73, 41.54], [-1.71, 7.73, 41.53], [-2.93, 7.73, 39.7], [-1.7, 5.99, 39.7], [-4.17, 9.46, 39.7], [-5.39, 6.0, 37.87], [-4.13, 7.73, 37.87], [-1.73, 7.73, 37.87], [-2.93, 7.73, 36.05], [-1.7, 5.99, 36.05], [-4.19, 6.0, 36.05], [-5.39, 6.0, 34.22], [-4.13, 7.73, 34.22], [-1.73, 7.73, 34.22], [-2.93, 7.73, 32.39], [-1.7, 5.99, 32.39], [-4.19, 6.0, 32.39], [-5.44, 5.99, 30.59], [-4.13, 7.63, 30.43], [-1.71, 7.75, 30.65], [-3.01, 7.72, 28.51], [-1.72, 6.05, 28.85], [-4.17, 5.79, 28.41], [-5.51, 6.07, 26.94], [-4.19, 7.77, 26.83], [-1.73, 7.57, 26.78], [-0.51, 5.99, 44.98], [0.7, 4.26, 45.23], [-6.57, 11.2, 45.24], [1.93, 4.26, 43.52], [3.17, 5.99, 43.36], [0.68, 2.53, 43.35], [-0.51, 2.53, 41.47], [0.75, 4.26, 41.54], [-6.59, 11.2, 41.53], [1.94, 4.26, 39.7], [-6.57, 9.46, 39.7], [0.71, 6.0, 39.7], [-0.52, 2.53, 37.87], [0.74, 4.26, 37.87], [-6.6, 11.2, 37.87], [1.94, 4.26, 36.05], [-6.57, 9.46, 36.05], [0.69, 2.53, 36.05], [-0.52, 2.53, 34.22], [0.74, 4.26, 34.22], [-6.6, 11.2, 34.22], [1.94, 4.26, 32.39], [-6.57, 9.46, 32.39], [0.69, 2.53, 32.39], [-0.52, 2.45, 30.63], [0.73, 4.22, 30.61], [-6.58, 11.2, 30.52], [1.82, 4.26, 28.86], [-6.63, 9.64, 28.44], [0.66, 2.49, 28.81], [-0.54, 2.61, 27.1], [0.8, 4.28, 26.99], [-6.25, 9.77, 25.17], [-5.36, 12.93, 44.98], [-4.16, 11.19, 45.23], [-1.68, 11.2, 45.24], [-2.92, 11.2, 43.52], [-6.62, 5.99, 43.36], [-4.18, 9.46, 43.35], [-5.37, 9.46, 41.47], [-4.1, 11.19, 41.54], [-1.69, 11.2, 41.53], [-2.91, 11.2, 39.7], [-1.68, 9.46, 39.7], [-4.15, 12.93, 39.7], [-5.37, 9.46, 37.87], [-4.11, 11.19, 37.87], [-1.71, 11.2, 37.87], [-2.91, 11.2, 36.05], [-1.68, 9.46, 36.05], [-4.17, 9.46, 36.05], [-5.37, 9.46, 34.22], [-4.11, 11.19, 34.22], [-1.71, 11.2, 34.22], [-2.91, 11.2, 32.39], [-1.68, 9.46, 32.39], [-4.17, 9.46, 32.39], [-5.3, 9.47, 30.56], [-4.08, 11.21, 30.53], [-1.72, 11.18, 30.52], [-2.93, 11.17, 28.57], [-1.73, 9.36, 28.71], [-4.18, 9.47, 28.73], [-5.37, 9.39, 26.84], [-4.42, 11.28, 26.88], [-1.51, 11.17, 26.95], [-0.49, 9.46, 44.98], [0.72, 7.72, 45.23], [3.2, 7.73, 45.24], [1.95, 7.73, 43.52], [-1.75, 2.53, 43.36], [0.7, 6.0, 43.35], [-0.49, 6.0, 41.47], [0.77, 7.73, 41.54], [3.18, 7.73, 41.53], [1.96, 7.73, 39.7], [3.19, 5.99, 39.7], [0.73, 9.46, 39.7], [-0.5, 6.0, 37.87], [0.76, 7.73, 37.87], [3.16, 7.73, 37.87], [1.96, 7.73, 36.05], [3.19, 5.99, 36.05], [0.71, 6.0, 36.05], [-0.5, 6.0, 34.22], [0.76, 7.73, 34.22], [3.16, 7.73, 34.22], [1.96, 7.73, 32.39], [3.19, 5.99, 32.39], [0.71, 6.0, 32.39], [-0.5, 6.08, 30.65], [0.78, 7.84, 30.5], [3.18, 7.61, 30.47], [1.96, 7.73, 28.56], [3.09, 5.84, 28.34], [0.68, 6.0, 28.89], [-0.5, 5.93, 27.19], [0.72, 7.53, 26.94], [3.18, 7.92, 26.88], [-0.53, 2.53, 44.98], [-9.07, 7.72, 45.23], [-6.59, 7.73, 45.24], [-7.84, 7.73, 43.52], [-6.6, 9.46, 43.36], [-4.16, 12.93, 43.35], [-5.35, 12.93, 41.47], [-9.01, 7.73, 41.54], [-6.61, 7.73, 41.53], [-7.83, 7.73, 39.7], [-6.59, 5.99, 39.7], [0.69, 2.53, 39.7], [-5.35, 12.93, 37.87], [-9.03, 7.73, 37.87], [-6.62, 7.73, 37.87], [-7.83, 7.73, 36.05], [-6.59, 5.99, 36.05], [-4.15, 12.93, 36.05], [-5.35, 12.93, 34.22], [-9.03, 7.73, 34.22], [-6.62, 7.73, 34.22], [-7.83, 7.73, 32.39], [-6.59, 5.99, 32.39], [-4.15, 12.93, 32.39], [-5.28, 12.92, 30.63], [-9.0, 7.7, 30.61], [-6.61, 7.83, 30.47], [-7.8, 7.76, 28.61], [-6.62, 5.99, 28.77], [-4.18, 13.02, 28.7], [-5.29, 13.18, 26.92], [-9.05, 7.84, 26.84], [-6.64, 7.64, 26.91], [-5.4, 5.99, 44.98], [-4.2, 4.26, 45.23], [-1.72, 4.26, 45.24], [-2.96, 4.26, 43.52], [-1.73, 5.99, 43.36], [0.72, 9.46, 43.35], [-0.47, 9.46, 41.47], [-4.14, 4.26, 41.54], [-1.73, 4.27, 41.53], [-2.95, 4.26, 39.7], [-1.72, 2.53, 39.7], [-4.19, 6.0, 39.7], [-0.48, 9.46, 37.87], [-4.15, 4.26, 37.87], [-1.75, 4.26, 37.87], [-2.95, 4.26, 36.05], [-1.72, 2.53, 36.05], [0.73, 9.46, 36.05], [-0.48, 9.46, 34.22], [-4.15, 4.26, 34.22], [-1.75, 4.26, 34.22], [-2.95, 4.26, 32.39], [-1.72, 2.53, 32.39], [0.73, 9.46, 32.39], [-0.54, 9.46, 30.59], [-4.16, 4.28, 30.54], [-1.72, 4.28, 30.59], [-2.85, 4.25, 28.86], [-1.72, 2.51, 28.85], [0.76, 9.61, 28.46], [-0.51, 9.22, 26.91], [0.45, 9.85, 25.33], [-1.83, 4.28, 26.97]], "relaxed_positions_A": [[2.34, 6.09, 6.94], [-2.81, 7.24, 7.64], [1.87, 3.65, 7.73], [-0.09, 2.57, 6.6], [-1.19, 6.0, 9.11], [-0.84, 3.4, 8.89], [1.24, 7.01, 9.1], [-5.91, 9.62, 9.13], [0.06, 2.6, 11.19], [-7.25, 10.41, 11.17], [-2.42, 6.9, 11.23], [2.44, 6.05, 11.26], [-6.08, 9.5, 13.31], [1.26, 6.93, 13.35], [-1.2, 3.47, 13.35], [-1.17, 6.1, 13.39], [2.5, 6.1, 15.44], [-2.41, 6.93, 15.48], [-7.28, 10.4, 15.48], [-0.01, 2.57, 15.52], [-1.21, 6.04, 17.57], [-1.2, 3.47, 17.6], [1.26, 6.93, 17.6], [-6.04, 9.56, 17.64], [-0.01, 2.64, 19.72], [2.4, 3.5, 19.65], [-2.37, 6.93, 19.76], [2.45, 6.05, 19.8], [-6.16, 9.5, 21.7], [1.49, 6.91, 22.05], [-1.27, 3.49, 21.89], [-1.04, 6.11, 21.93], [2.39, 6.03, 24.36], [4.46, 7.02, 23.43], [-7.22, 10.41, 23.91], [-0.01, 2.54, 24.01], [-5.0, 6.09, 6.94], [-0.4, 0.31, 7.64], [-0.53, 10.58, 7.73], [-2.5, 9.5, 6.6], [-3.59, 12.93, 9.11], [-3.25, 10.33, 8.89], [-6.09, 7.01, 9.1], [-3.5, 2.68, 9.13], [-2.35, 9.53, 11.19], [-4.85, 3.47, 11.17], [-4.82, 13.83, 11.23], [-4.9, 6.05, 11.26], [1.26, 9.5, 13.31], [-6.08, 6.93, 13.35], [-3.61, 10.4, 13.35], [-8.51, 6.1, 13.39], [-4.84, 6.1, 15.44], [-9.75, 6.93, 15.48], [0.06, 10.4, 15.48], [-2.41, 9.5, 15.52], [-3.62, 12.97, 17.57], [-3.61, 10.4, 17.6], [-6.08, 6.93, 17.6], [-3.63, 2.63, 17.64], [-2.37, 9.56, 19.68], [0.06, 10.39, 19.73], [4.92, 6.95, 19.71], [-4.85, 6.02, 19.78], [1.24, 9.46, 21.81], [-6.1, 6.96, 21.83], [-3.7, 10.37, 21.81], [-3.58, 13.01, 21.85], [-5.0, 6.08, 23.99], [-2.78, 7.11, 23.43], [-0.08, 10.43, 23.87], [-2.61, 9.55, 24.02], [-5.38, 9.46, 44.97], [-4.18, 7.72, 45.23], [-1.69, 7.73, 45.24], [-2.94, 7.73, 43.52], [-1.71, 9.46, 43.35], [-4.19, 5.99, 43.35], [-5.39, 5.99, 41.46], [-4.12, 7.72, 41.53], [-1.71, 7.73, 41.53], [-2.93, 7.73, 39.7], [-1.7, 5.99, 39.7], [-4.16, 9.46, 39.7], [-5.39, 5.99, 37.87], [-4.13, 7.72, 37.87], [-1.73, 7.73, 37.87], [-2.93, 7.73, 36.04], [-1.7, 5.99, 36.04], [-4.19, 5.99, 36.04], [-5.39, 5.99, 34.21], [-4.13, 7.72, 34.21], [-1.73, 7.73, 34.21], [-2.93, 7.73, 32.38], [-1.7, 5.99, 32.38], [-4.19, 5.99, 32.38], [-5.44, 5.98, 30.54], [-4.11, 7.62, 30.45], [-1.7, 7.75, 30.66], [-3.02, 7.71, 28.49], [-1.73, 6.05, 28.85], [-4.2, 5.79, 28.44], [-5.5, 6.07, 26.9], [-4.2, 7.76, 26.83], [-1.74, 7.56, 26.79], [-0.51, 5.99, 44.97], [0.7, 4.25, 45.23], [-6.57, 11.19, 45.24], [1.93, 4.26, 43.52], [3.17, 5.99, 43.35], [0.68, 2.53, 43.35], [-0.51, 2.53, 41.46], [0.76, 4.26, 41.53], [-6.58, 11.2, 41.53], [1.94, 4.26, 39.7], [-6.57, 9.46, 39.7], [0.71, 5.99, 39.7], [-0.52, 2.53, 37.87], [0.74, 4.26, 37.87], [-6.6, 11.2, 37.87], [1.94, 4.26, 36.04], [-6.57, 9.46, 36.04], [0.69, 2.53, 36.04], [-0.52, 2.53, 34.21], [0.74, 4.26, 34.21], [-6.6, 11.2, 34.21], [1.94, 4.26, 32.38], [-6.57, 9.46, 32.38], [0.69, 2.53, 32.38], [-0.52, 2.44, 30.6], [0.74, 4.22, 30.61], [-6.57, 11.2, 30.52], [1.82, 4.25, 28.84], [-6.64, 9.63, 28.44], [0.64, 2.48, 28.8], [-0.54, 2.62, 27.05], [0.79, 4.28, 26.99], [-6.32, 9.8, 25.21], [-5.36, 12.92, 44.97], [-4.16, 11.19, 45.23], [-1.67, 11.19, 45.24], [-2.92, 11.19, 43.52], [-6.62, 5.99, 43.35], [-4.17, 9.46, 43.35], [-5.37, 9.46, 41.46], [-4.1, 11.19, 41.53], [-1.69, 11.2, 41.53], [-2.91, 11.19, 39.7], [-1.68, 9.46, 39.7], [-4.14, 12.93, 39.7], [-5.37, 9.46, 37.87], [-4.11, 11.19, 37.87], [-1.71, 11.2, 37.87], [-2.91, 11.19, 36.04], [-1.68, 9.46, 36.04], [-4.16, 9.46, 36.04], [-5.37, 9.46, 34.21], [-4.11, 11.19, 34.21], [-1.71, 11.2, 34.21], [-2.91, 11.19, 32.38], [-1.68, 9.46, 32.38], [-4.16, 9.46, 32.38], [-5.3, 9.46, 30.53], [-4.07, 11.2, 30.53], [-1.7, 11.18, 30.54], [-2.96, 11.18, 28.51], [-1.75, 9.36, 28.71], [-4.19, 9.47, 28.72], [-5.38, 9.39, 26.82], [-4.42, 11.28, 26.9], [-1.52, 11.17, 26.96], [-0.49, 9.46, 44.97], [0.72, 7.72, 45.23], [3.2, 7.73, 45.24], [1.95, 7.73, 43.52], [-1.75, 2.52, 43.35], [0.7, 5.99, 43.35], [-0.49, 5.99, 41.46], [0.78, 7.72, 41.53], [3.18, 7.73, 41.53], [1.96, 7.73, 39.7], [3.2, 5.99, 39.7], [0.73, 9.46, 39.7], [-0.5, 5.99, 37.87], [0.76, 7.72, 37.87], [3.16, 7.73, 37.87], [1.96, 7.73, 36.04], [3.2, 5.99, 36.04], [0.71, 5.99, 36.04], [-0.5, 5.99, 34.21], [0.76, 7.72, 34.21], [3.16, 7.73, 34.21], [1.96, 7.73, 32.38], [3.2, 5.99, 32.38], [0.71, 5.99, 32.38], [-0.5, 6.08, 30.63], [0.79, 7.84, 30.5], [3.19, 7.6, 30.48], [1.95, 7.73, 28.55], [3.07, 5.84, 28.33], [0.67, 6.0, 28.89], [-0.51, 5.93, 27.17], [0.7, 7.54, 26.96], [3.17, 7.92, 26.89], [-0.53, 2.52, 44.97], [-9.07, 7.72, 45.23], [-6.59, 7.73, 45.24], [-7.84, 7.73, 43.52], [-6.6, 9.46, 43.35], [-4.15, 12.93, 43.35], [-5.35, 12.93, 41.46], [-9.01, 7.72, 41.53], [-6.6, 7.73, 41.53], [-7.82, 7.73, 39.7], [-6.59, 5.99, 39.7], [0.69, 2.53, 39.7], [-5.35, 12.93, 37.87], [-9.03, 7.72, 37.87], [-6.62, 7.73, 37.87], [-7.82, 7.73, 36.04], [-6.59, 5.99, 36.04], [-4.14, 12.93, 36.04], [-5.35, 12.93, 34.21], [-9.03, 7.72, 34.21], [-6.62, 7.73, 34.21], [-7.82, 7.73, 32.38], [-6.59, 5.99, 32.38], [-4.14, 12.93, 32.38], [-5.27, 12.91, 30.59], [-9.0, 7.7, 30.62], [-6.6, 7.83, 30.47], [-7.82, 7.75, 28.57], [-6.66, 5.99, 28.78], [-4.22, 13.03, 28.69], [-5.34, 13.18, 26.86], [-9.06, 7.82, 26.83], [-6.65, 7.62, 26.91], [-5.4, 5.99, 44.97], [-4.2, 4.25, 45.23], [-1.71, 4.26, 45.24], [-2.96, 4.26, 43.52], [-1.73, 5.99, 43.35], [0.72, 9.46, 43.35], [-0.47, 9.46, 41.46], [-4.14, 4.26, 41.53], [-1.73, 4.26, 41.53], [-2.95, 4.26, 39.7], [-1.72, 2.52, 39.7], [-4.19, 5.99, 39.7], [-0.48, 9.46, 37.87], [-4.15, 4.26, 37.87], [-1.75, 4.26, 37.87], [-2.95, 4.26, 36.04], [-1.72, 2.52, 36.04], [0.73, 9.46, 36.04], [-0.48, 9.46, 34.21], [-4.15, 4.26, 34.21], [-1.75, 4.26, 34.21], [-2.95, 4.26, 32.38], [-1.72, 2.52, 32.38], [0.73, 9.46, 32.38], [-0.53, 9.47, 30.53], [-4.14, 4.28, 30.56], [-1.71, 4.27, 30.59], [-2.86, 4.25, 28.85], [-1.74, 2.51, 28.85], [0.73, 9.62, 28.48], [-0.52, 9.23, 26.88], [0.5, 9.88, 25.38], [-1.84, 4.28, 26.99]], "largest_force_eV_per_A": 0.026}, "notes_on_the_results": {"warnings": ["In the slab of HfO₂, the elements' potentials have shifted from the bulk's by amounts that differ by 0.34 eV, and their mean places its edges.", "The joined cell has rearranged, moving an atom of O in HfO₂ by 2.2 Å, and another search could end elsewhere.", "The crystals have begun to react or mix, and the values include that. These atoms have lost at least half of their shortest bonds to their own crystal, and are bonded to the other: 2 O of HfO₂ (from Hf to Al)."]}, "run_times": ["structure search with the learned potential PET-MAD and D3 (270 atoms): 861 s on 16 vCPUs (AMD EPYC).", "r²SCAN+rVV10 potentials and edges of a bulk crystal in our DFT code, 2 runs (3 to 8 atoms): 7 to 8 s each on 16 vCPUs (AMD EPYC, Intel Xeon).", "HSE06 band edges of a bulk crystal in our DFT code, 2 runs (3 to 8 atoms): 8 to 17 s each on 16 vCPUs (AMD EPYC, Intel Xeon).", "r²SCAN+rVV10 relaxation of a slab in our DFT code, 3 runs (72 to 270 atoms): 173 to 2,019 s each on 16 vCPUs (Intel Xeon).", "r²SCAN+rVV10 single point of a slab in our DFT code, 3 runs (72 to 270 atoms): 86 to 974 s each on 16 vCPUs (Intel Xeon)."]}